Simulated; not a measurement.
{"formula": "Cs2HfCl8", "space_group": "C2/m", "property": "effective masses", "method": {"name": "r²SCAN+rVV10 without spin–orbit coupling or phonons, as the bare bands' conductivity masses, averaged over each edge's carriers at 300 K", "program": "The DFT code and BoltzTraP2 26.3.1", "known_error": "We have no test on bands as narrow as its holes', whose masses depend strongly on the functional, and whose real carriers often hop as small polarons, while in our tests the electrons' masses of 12 semiconductors were 8% off HSE06's."}, "notes": ["A carrier's mass is the harmonic mean over directions.", "The distance to the next band is the least at one k-point, among the states within 0.1 eV of the edge.", "Values are capped at 50 mₑ. A heavier mass is only rough, and the interpolation's noise can make it far too light.", "Coordinates of k are in the reciprocal axes of the conventional cell.", "The remaining notes are on the crystal's structure and ground state.", "The gap of a halide in r²SCAN+rVV10 is typically 25 to 35% too narrow, by our tests."], "caution": "The crystal's structure or ground state is in some doubt; see the notes after the results.", "values": {"electron_mass_mₑ": 1.7, "electron_masses_by_direction_mₑ": {"at 15° from the normal to the bc plane": 0.56, "along b": "over 50", "at 15° from c": "over 50"}, "electron_density_of_states_mass_mₑ": 10, "effective_density_of_conduction_states_at_300_K_per_cm3": 8.4e+20, "conduction_bottom_at": "zone-boundary point k = (1, 0, −0.5)", "distance_to_the_next_conduction_band_eV": 1.39, "hole_mass_mₑ": 3.2, "hole_masses_by_direction_mₑ": {"along b": 1.4, "at 20° from the normal to the bc plane": 5.0, "at 20° from c": 23}, "hole_density_of_states_mass_mₑ": 4.3, "effective_density_of_valence_states_at_300_K_per_cm3": 2.2e+20, "valence_top_at": "zone-boundary point k = (1, 0, 0)", "distance_to_the_next_valence_band_eV": 0.03}, "structure": {"cell": {"a": 16.596, "b": 7.09, "c": 8.621, "beta": 135.08}, "sites": [["Cs", "4i", 0.2645, 0, 0.7895], ["Hf", "2a", 0, 0, 0], ["Cl", "4i", 0.1655, 0, 0.0446], ["Cl", "4i", 0.4135, 0, 0.3768], ["Cl", "8j", 0.0868, 0.243, 0.2792]], "relaxed_in": "r²SCAN+rVV10", "starting_structure": "a guess, made by putting other elements into a known structure and scaling its cell"}, "ground_state": {"method": "r²SCAN+rVV10", "program": "dft", "energy_above_hull_meV_per_atom": 52, "magnetic_order": "none"}, "notes_on_the_results": {"notes": ["Electrons, whose edge lies at the zone-boundary point k = (1, 0, −0.5): 0.56 mₑ at 15° from the normal to the bc plane, 240 along b and 690 at 15° from c, with a harmonic mean of 1.69. Their density-of-states mass, with all bands and valleys, is 10.4 mₑ. At the edge's own wavevector, the next band lies 1.58 eV higher. Among the states within 0.1 eV of the edge, that vertical distance falls to about 1.39 eV.", "The remaining notes are on the crystal's structure and ground state.", "The crystal's relaxation moved far from the starting structure."]}, "run_times": {"this_property": ["r²SCAN+rVV10 single point with band energies, 5 runs (11 atoms, 30 k-points): from 4 s (bands at 46 k-points) to 29 s (bands at 320 k-points) on 16 vCPUs, summing to 96 s.", "r²SCAN+rVV10 single point with band energies (11 atoms, 30 k-points, bands at 1 k-point): 11 s on 4 vCPUs (Intel Xeon).", "BoltzTraP2, band interpolation and Boltzmann transport (11 atoms, 8 bands, 561 irreducible k-points): 7 s on 4 vCPUs (Intel Xeon).", "Together these used 27 vCPU-minutes."]}}